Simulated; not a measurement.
{"formula": "Y3PtZn3Si2", "space_group": "P-62m", "property": "electric field gradients and quadrupole couplings", "method": {"name": "r²SCAN", "program": "dft", "known_error": "In our tests on 74 crystals, 83 quadrupole couplings of various elements lay typically 10% from the measured ones, and within 25% four times in five, though small ones can be far off."}, "notes": ["Spin–orbit coupling is left out, which can move the gradients at and beside Pt. In our tests it moved some heavy elements' by next to nothing, and Bi's in Bi₂Se₃ by over half."], "caution": "Some of these results are doubtful; see the notes after them.", "values": {"sites": null}, "structure": {"cell": {"a": 6.885, "c": 4.216}, "sites": [["Y", "3f", 0.4146, 0, 0], ["Pt", "1a", 0, 0, 0], ["Zn", "3g", 0.7601, 0, 0.5], ["Si", "2d", "1/3", "2/3", 0.5]], "relaxed_in": "r²SCAN", "starting_structure": "a guess, made by putting other elements into another crystal's structure, and relaxing or resizing it with learned potentials"}, "ground_state": {"method": "r²SCAN", "program": "dft", "energy_above_hull_meV_per_atom": 3, "magnetic_order": "none"}, "notes_on_the_results": {"notes": ["The gradients are for atoms at rest. Vzz is the tensor's principal value of largest size, in 10²¹ V/m², and η its asymmetry. None is given as a value, since a gradient at Pt didn't settle.", "The gradient at Pt didn't settle, since its Vzz of about −0.40 changes by 0.12 on a coarser mesh of k-points.", "Vzz at other sites: Y −2.00, Zn −4.35, Si −3.26.", "At another element's site that isn't called unsure, a coarser mesh of k-points may change the gradient by up to a quarter, or by 0.04 × 10²¹ V/m² where it is small."]}, "run_times": {"this_property": ["r²SCAN single point with electric field gradients (9 atoms, 2,736 k-points, 800 eV cutoff): 44 s on 16 vCPUs (AMD EPYC).", "r²SCAN single point with electric field gradients (9 atoms, 1,500 k-points, 800 eV cutoff): 96 s on 4 vCPUs (AMD EPYC).", "Together these used 18 vCPU-minutes."]}}